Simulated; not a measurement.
{"property": "energy of slip along a plane", "host": "ZnS", "host_structure": "zinc-blende", "slip": "slip by 1/6[1 1 -2] on (1 1 1), in the glide set", "condition": "−3% of normal strain", "series": ["The slip by 1/6[1 1 -2] on (1 1 1), in the glide set in zinc-blende ZnS, by normal strain"], "definition": "It's the generalised stacking-fault energy: the excess over the perfect crystal, for each unit of area, as the crystal above a plane slips on that below. Its highest value is the unstable fault energy, and isn't a dislocation's Peierls barrier. On the straight path the atoms and the cell relax only along the normal. No atom relaxes along the vector, and the plane keeps its smallest cell, so a lower route may exist. The strain lies along the normal, with the plane's lattice held. Every functional's energy is at r²SCAN's constant normal stress, and counts the work done against that, which is most of the strain's effect, so their agreement on it says little.", "method": "r²SCAN, with plane waves and PAW, in a leaning periodic cell of 14 atoms with no vacuum, and one slip plane in its 21 Å. The learned potential PET-MAD mapped 99 shifts, up to 0.8 Å to either side of the straight path, in the unstrained neutral crystal. It found no route over 4% lower, and r²SCAN's top fell by under 2% when it was shaken and freed sideways. The plane waves faded out smoothly about a cutoff of 360 eV, with Gaussian smearing of 0.05 eV, and energies are taken to zero width. It was relaxed on 7×7×1 (generalised) k-points, and its energy is on 12×12×1 (generalised). The DFT code's search for lower electronic states ran on each final structure, and included magnetic ones. HSE06, PBEsol and LDA repeated the highest points and the end as single points on r²SCAN's structures, at 300, 300 and 300 eV. The structures were scaled by 0.994 for PBEsol and 0.983 for LDA, which brings the pure host to that functional's own volume. HSE06 took the coarser mesh, and its energies add r²SCAN's change from that to the finer one. There is no spin–orbit coupling, and no vibration or temperature. Neighbours are listed out to 2.85 Å, or to 1.22 times the nearest one's distance if that is more.", "known_errors": "The energy of slip hasn't been checked against measurements. Cells half as long again moved six curves' tops by 0.3% on average. A search on a wider grid, with about four times the points, found no lower unbroken path for any of 20 curves drawn at random. The effect of strain or of carriers hasn't been checked against measurements.", "geometry_r2SCAN": {"vector_in_the_printed_cells_ang": [1.906, 1.1, 0.0], "its_length_ang": 2.201, "gap_between_the_atomic_planes_ang": 0.717}, "straight_path": {"highest_energy_mJ_per_m2": {"r2SCAN": 896, "HSE06": 890, "PBEsol": 932, "LDA": 1014}, "agreement": "The methods agree on the sign. They span 124, or 13% of their mean size.", "its_share_of_the_vector": 0.5, "steepest_slope_r2SCAN_GPa": 13.52, "curve_r2SCAN": {"share_of_the_vector": [0.1, 0.2, 0.3, 0.4, 0.5, 0.6, 0.7, 0.8, 0.9, 1.0], "energy_mJ_per_m2": [158, 447, 695, 846, 896, 848, 700, 458, 176, 22.0], "restoring_stress_GPa": [12.05, 12.97, 9.17, 4.53, 0.04, -4.42, -8.97, -12.68, -11.72, 0.0], "expansion_along_the_normal_ang": [0.05, 0.13, 0.21, 0.26, 0.28, 0.26, 0.22, 0.14, 0.06, 0.03], "gap_on_the_mesh_eV": [3.13, 2.9, 2.7, 2.59, 2.56, 2.6, 2.72, 2.92, 3.14, 3.25], "shortest_distance_across_the_plane_ang": ["S–Zn 2.24", "S–Zn 2.20", "S–Zn 2.18", "S–Zn 2.17", "S–Zn 2.17", "S–Zn 2.17", "S–Zn 2.18", "S–Zn 2.20", "S–Zn 2.24", "S–Zn 2.32"]}, "at_the_highest_point_r2SCAN": {"on_the_coarser_mesh_mJ_per_m2": 899, "nearest_inequivalent_atoms": [{"element": "S", "height_ang": -3.52, "neighbours_ang": "1 Zn at 2.290, 3 Zn at 2.317", "bader_charge_e": -0.96}, {"element": "Zn", "height_ang": -2.8, "neighbours_ang": "1 S at 2.279, 3 S at 2.317", "bader_charge_e": 0.98}, {"element": "S", "height_ang": -0.52, "neighbours_ang": "2 Zn at 2.169, 1 Zn at 2.279", "bader_charge_e": -0.97}, {"element": "Zn", "height_ang": 0.52, "neighbours_ang": "2 S at 2.169, 1 S at 2.263", "bader_charge_e": 0.95}, {"element": "S", "height_ang": 2.78, "neighbours_ang": "1 Zn at 2.263, 3 Zn at 2.317", "bader_charge_e": -0.96}, {"element": "Zn", "height_ang": 3.51, "neighbours_ang": "1 S at 2.290, 3 S at 2.317", "bader_charge_e": 0.97}], "cell_ang": [[3.812, 0.0, 0.0], [1.906, 3.301, 0.0], [-0.953, 1.65, 21.407]], "atoms_ang": ["Zn 1.906 1.100 0.287", "S 1.906 1.100 2.576", "Zn 3.812 2.201 3.308", "S 3.812 2.201 5.598", "Zn 1.906 3.301 6.323", "S 1.906 3.301 8.603", "Zn 2.859 1.650 9.639", "S 2.859 1.650 11.902", "Zn 0.953 2.751 12.629", "S 0.953 2.751 14.919", "Zn 2.859 3.851 15.651", "S 2.859 3.851 17.941", "Zn 2.859 1.650 18.672", "S 2.859 1.650 20.962"]}}, "energy_at_the_straight_path's_end_mJ_per_m2": {"r2SCAN": 22.0, "HSE06": 10.5, "PBEsol": 22.0, "LDA": 26.7}, "perfect_crystal_r2SCAN": {"space_group": "F-43m (216)", "unstrained_cell_to_which_the_indices_refer": {"a_ang": 5.39, "b_ang": 5.39, "c_ang": 5.39, "alpha": 90.0, "beta": 90.0, "gamma": 90.0}, "bulk_modulus_at_fixed_shape_and_sites_GPa": 79, "unstrained_gap_eV": 2.71, "stress_xx_yy_zz_GPa_tension_positive": [-1.5, -1.5, -4.5], "atoms": [{"element": "Zn", "neighbours_ang": "1 S at 2.301, 3 S at 2.315", "bader_charge_e": 0.97}, {"element": "S", "neighbours_ang": "1 Zn at 2.301, 3 Zn at 2.315", "bader_charge_e": -0.97}]}, "run_times": ["r²SCAN relaxation of the perfect crystal, in the DFT code (2 atoms): 7 s on 8 vCPUs (AMD EPYC).", "a search of paths of slip on the learned potential PET-MAD (8 atoms): 19 s on 16 vCPUs (Intel Xeon).", "r²SCAN single points of the perfect crystal, in the DFT code (14 atoms): 114 s on 8 vCPUs (Intel Xeon).", "r²SCAN relaxations and single points along a slip, in the DFT code, 2 runs (14 atoms): 40 to 305 s each on 16 vCPUs (AMD EPYC 9755, Intel Xeon).", "HSE06 single points on r²SCAN's structures, in the DFT code (14 atoms): 186 s on 16 vCPUs (Intel Xeon).", "PBEsol search for the perfect crystal's volume, in the DFT code (2 atoms): 4 s on 8 vCPUs (AMD EPYC).", "PBEsol single points on r²SCAN's structures, in the DFT code (14 atoms): 55 s on 16 vCPUs (Intel Xeon).", "LDA search for the perfect crystal's volume, in the DFT code (2 atoms): 4 s on 8 vCPUs (AMD EPYC).", "LDA single points on r²SCAN's structures, in the DFT code (14 atoms): 39 s on 16 vCPUs (Intel Xeon 6975P-C)."]}